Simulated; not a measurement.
{"series": "Local modes of B_Ga in wurtzite GaN, by charge", "what_changes": "the charge", "about": "These values are gathered from the members' own records, and the series may have further members that aren't given here. A pair of members is compared in the methods that have both. The methods disagree on it if two put it in opposite orders, each by more than any stated margin, and it's otherwise too close to tell if one is within that margin. Signs are counted likewise. A percentage is null where the mean size is within the margin. Agreement between methods doesn't show that they're right.", "quantities": [{"quantity": "the harmonic wavenumber of the highest local vibrational mode of the defect's light atoms and their neighbours, in cm⁻¹", "methods_and_checks": ["Plane-wave PAW DFT in VASP, by finite displacements, in cells of 64 to 224 sites. Each method relaxes the defect itself, on one fixed lattice. A mode counts as local only outside the host's phonon bands, so a defect with none may still vibrate faster than one whose mode lies in a gap between them. Another method's value is for the mode that is highest in r²SCAN, though it may not be that method's own highest. It's r²SCAN's value times their ratio, which may be from a smaller cell or fewer k-points. A small v is a vacancy. For modes of heavier atoms, r²SCAN passed a check against 45 measured lines in semiconductors, with none in an oxide. It found no mode for one. Its harmonic values of the rest were 2.0% off on average and 9% at worst, and its changes between defects in one host were 8% off, with the right sign in 269 of the 270 that were over 3%. HSE06 was about 2% off, and PBEsol and RPBE 3 to 4% too low."], "members": [{"member": "0", "note": "In r²SCAN it lies 3% above the host's phonon bands, but so near them that the longest longitudinal optical waves, which the cell lacks, may reach it. The light atom with the largest share is B (36%), which is nearest to N at 1.66 Å and N at 1.66 Å.", "r²SCAN": 761.0, "HSE06": 775.0, "PBEsol": 747.0, "RPBE": 757.0}, {"member": "+1", "note": "In r²SCAN it lies 23% above the host's phonon bands. The light atom with the largest share is B (66%), which is nearest to N at 1.53 Å and N at 1.53 Å.", "r²SCAN": 912.0, "HSE06": 936.0}], "agreement": {"margin": 10.0, "all methods": {"on_each_member's_sign": {"agree": 2, "disagree": 0}, "on_each_pair's_order": {"agree": 1, "disagree": 0}}, "HSE06 against r²SCAN": {"on_each_member's_sign": {"agree": 2, "disagree": 0}, "on_each_pair's_order": {"agree": 1, "disagree": 0}, "mean_difference": 19.0, "mean_absolute_difference_as_percent_of_the_mean_size": 2.3, "mean_absolute_difference_in_changes_between_members_as_percent_of_their_mean_size": 6.6}}}]}